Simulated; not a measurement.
{"title": "Ordered monolayers of R–PO(OH)₂ (R = undec-10-enyl) on bare Ta(110)", "method": "Plane-wave PAW DFT in VASP 6.6.1, at 0 K with no vibrations. rev-vdW-DF2 relaxed the structures, and r²SCAN+rVV10, optB88-vdW and BEEF-vdW are single points on those. The three vdW-DFs use VASP's recommended PAW datasets at 500 eV, and r²SCAN+rVV10 harder ones at 600 eV. The single points have real-space projectors, a dipole correction and on a metal a finer mesh of k-points than the relaxations. Smearing is Gaussian, of 0.15 eV on a metal and otherwise 0.03, and energies are extrapolated to none. At each density, rigid molecules with extended chains were packed from random starts, the learned potential PET-MAD-S with D3 relaxed and varied the best of those, and DFT relaxed the lowest few. The free molecule is the lowest of up to four conformers, with its chain extended. A second search on the potential began from the lowest arrangements of the heads and their protons that it had found with ethyl tails.", "known_errors": "This kind of calculation missed our marks against measured monolayers, each of which was compared at its measured density, or else at the one with the lowest energy per molecule. For 33 layers the change of work function was off by 0.5 to 0.6 eV (69 to 87%, by the functional), mostly too negative, which is about as poor as guessing one value. Only 8 of those were measured from a clean face, and there rev-vdW-DF2 was off by 0.4 eV (56%). The tilts of 22 were off by 23° (109%), mostly too large. The thicknesses of 13 were off by 18%, and the densities of 18 by 19%, both mostly too small. The energies are unchecked. A second, harder search of 55 random layers found a packing over 0.1 eV lower for 3 of them, by up to 0.3 eV (16%). It moved their changes of work function, which depend strongly on the packing, by about 0.14 eV (12%) on average, and by up to 1.6 eV. Finer k-points moved 16 layers' energies by at most 0.02 eV (0.3% on average). The layer is a perfect crystal with at most three molecules in its cell, on a flat face. So small a cell can space the heads unevenly, which overstates a layer's crowding. A real layer has disordered chains, domains and pinholes, and may rebuild the face, as thiolates do on Cu, Ag and Au by binding adatoms. The search started from the stated form of the head, with acidic protons free to move, so another form may be lower. No barrier to forming the layer, or to its falling apart, was calculated. The energies leave out the entropy that a gas loses on binding, and any solvent, so they don't by themselves say which density forms. ", "face": {"name": "bare Ta(110)", "made": "The slab was cut from the bulk crystal, with 4 atomic layers. The lowest 2 are held at the bulk's places. It keeps the lattice constants of r²SCAN+rVV10, and was relaxed again in each layer's own cell."}, "molecule": {"formula": "C₁₁H₂₃O₃P", "smiles": "OP(=O)(O)CCCCCCCCCC=C", "R": "undec-10-enyl"}, "equation": "R–PO(OH)₂ → RPO₃H* + ½ H₂", "notation": "* marks what is on the face, and a negative energy is downhill from the clean face and the gas. A tilt is from the face's normal, and the thickness runs from the clean face's highest atom to each molecule's highest, both other than H, and is averaged over the cell's molecules. The change of work function is that of the vacuum level over the face, against that under the slab.", "layers": [{"molecules_per_nm²": 5.21, "area_per_molecule_Å²": 19.2, "molecules_in_the_cell": 2, "k_points": "5×9", "energy_of_the_equation_per_molecule_eV": {"rev-vdW-DF2": -3.63, "r²SCAN+rVV10": -3.89, "optB88-vdW": -4.15, "BEEF-vdW": -3.01}, "energy_per_area_in_rev-vdW-DF2_eV_per_nm²": -19.0, "change_of_work_function_eV": {"rev-vdW-DF2": -2.34, "r²SCAN+rVV10": -2.54, "optB88-vdW": -2.31, "BEEF-vdW": -2.27}, "work_function_of_the_clean_slab_eV": {"rev-vdW-DF2": 5.02, "r²SCAN+rVV10": 5.0, "optB88-vdW": 4.99, "BEEF-vdW": 5.01}, "tilt_of_each_tail_degrees": [25, 12], "thickness_Å": 16.2, "gauche_bonds_within_the_cell's_tails": 0, "each_molecule's_bonds_to_the_face_Å": ["O–Ta 2.10, O–Ta 2.12", "O–Ta 2.19, O–Ta 2.21, O–Ta 2.82"], "packings_relaxed_with_the_potential": 236, "DFT's_other_packings_above_it_eV_per_molecule": [0.01, 0.04, 0.05, 0.06]}, {"molecules_per_nm²": 4.35, "area_per_molecule_Å²": 23.0, "molecules_in_the_cell": 1, "k_points": "8×10", "energy_of_the_equation_per_molecule_eV": {"rev-vdW-DF2": -3.85, "r²SCAN+rVV10": -4.09, "optB88-vdW": -4.37, "BEEF-vdW": -3.39}, "energy_per_area_in_rev-vdW-DF2_eV_per_nm²": -16.7, "change_of_work_function_eV": {"rev-vdW-DF2": -2.22, "r²SCAN+rVV10": -2.41, "optB88-vdW": -2.19, "BEEF-vdW": -2.14}, "work_function_of_the_clean_slab_eV": {"rev-vdW-DF2": 4.98, "r²SCAN+rVV10": 5.01, "optB88-vdW": 4.99, "BEEF-vdW": 5.01}, "tilt_of_each_tail_degrees": [39], "thickness_Å": 14.1, "gauche_bonds_within_the_cell's_tails": 0, "each_molecule's_bonds_to_the_face_Å": ["O–Ta 2.10, O–Ta 2.16"], "packings_relaxed_with_the_potential": 236, "DFT's_other_packings_above_it_eV_per_molecule": [0.0, 0.11]}, {"molecules_per_nm²": 3.72, "area_per_molecule_Å²": 26.8, "molecules_in_the_cell": 2, "k_points": "4×9", "energy_of_the_equation_per_molecule_eV": {"rev-vdW-DF2": -3.92, "r²SCAN+rVV10": -4.21, "optB88-vdW": -4.38, "BEEF-vdW": -3.35}, "energy_per_area_in_rev-vdW-DF2_eV_per_nm²": -14.6, "change_of_work_function_eV": {"rev-vdW-DF2": -2.12, "r²SCAN+rVV10": -2.28, "optB88-vdW": -2.1, "BEEF-vdW": -2.06}, "work_function_of_the_clean_slab_eV": {"rev-vdW-DF2": 5.02, "r²SCAN+rVV10": 5.0, "optB88-vdW": 4.98, "BEEF-vdW": 5.0}, "tilt_of_each_tail_degrees": [48, 49], "thickness_Å": 12.6, "gauche_bonds_within_the_cell's_tails": 0, "each_molecule's_bonds_to_the_face_Å": ["O–Ta 2.26, O–Ta 2.27, O–Ta 2.29, O–Ta 2.30", "O–Ta 2.17, O–Ta 2.18"], "packings_relaxed_with_the_potential": 234, "DFT's_other_packings_above_it_eV_per_molecule": [0.1, 0.14, 0.19, 0.19]}], "between_the_densities": {"molecules_per_nm²_with_the_lowest_energy_per_molecule": {"rev-vdW-DF2": 3.72, "r²SCAN+rVV10": 3.72, "optB88-vdW": 3.72, "BEEF-vdW": 4.35}, "one_density_is_within_0.05_eV_of_the_lowest_in_every_method": true, "energy_of_each_added_molecule_eV": {"from 3.72 to 4.35 per nm²": {"rev-vdW-DF2": -3.4, "r²SCAN+rVV10": -3.3, "optB88-vdW": -4.3, "BEEF-vdW": -3.6}, "from 4.35 to 5.21 per nm²": {"rev-vdW-DF2": -2.6, "r²SCAN+rVV10": -2.9, "optB88-vdW": -3.0, "BEEF-vdW": -1.1}}, "note": "An added molecule's energy is a small difference between two layers, which magnifies their errors several times."}, "structure_of_one_layer": {"molecules_per_nm²": 4.35, "cell_Å": [[4.754, 2.689, 0.0], [-3.803, 2.689, 0.0], [0.0, 0.0, 42.0]], "atoms_Å": ["Ta 0.95 1.34 1.00 held", "Ta 1.90 2.69 3.33 held", "Ta -1.89 1.37 5.65", "Ta -0.94 2.71 8.10", "Ta 0.00 4.03 1.00 held", "Ta 0.00 0.00 3.33 held", "Ta 0.94 1.32 5.65", "Ta 1.90 2.69 7.73", "Ta -1.90 1.34 1.00 held", "Ta -0.95 2.69 3.33 held", "Ta 0.00 4.03 5.66", "Ta 0.00 -0.01 8.12", "O -3.63 2.56 10.21", "P -2.40 3.01 11.01", "O -1.05 2.84 10.26", "O -2.60 4.53 11.45", "C -2.27 2.04 12.51", "C -3.53 2.05 13.39", "C -3.46 1.01 14.50", "C -4.66 1.04 15.44", "C -4.65 -0.09 16.47", "C -5.82 -0.04 17.45", "C -5.84 -1.21 18.44", "C -6.94 -1.09 19.49", "C -7.00 -2.29 20.45", "C -7.90 -2.05 21.62", "C -8.94 -2.81 21.97", "H -3.38 4.97 10.98", "H -1.39 2.39 13.07", "H -2.06 1.01 12.16", "H -3.68 3.06 13.82", "H -4.42 1.85 12.75", "H -3.37 0.01 14.04", "H -2.53 1.16 15.09", "H -4.70 2.01 15.96", "H -5.60 0.97 14.85", "H -4.64 -1.07 15.95", "H -3.70 -0.05 17.05", "H -6.78 -0.03 16.88", "H -5.79 0.91 18.01", "H -5.95 -2.16 17.88", "H -4.86 -1.27 18.95", "H -7.93 -0.97 19.00", "H -6.78 -0.17 20.08", "H -5.98 -2.50 20.82", "H -7.32 -3.20 19.91", "H -7.67 -1.16 22.23", "H -9.19 -3.71 21.40", "H -9.56 -2.59 22.84"]}, "run_times": ["rev-vdW-DF2 relaxation of a molecule in VASP, with the learned potential PET-MAD-S choosing the steps, 3 runs (38 atoms): 414 to 546 s each on 32 vCPUs (AMD EPYC, Intel Xeon).", "single points of a molecule in VASP, in rev-vdW-DF2, optB88-vdW, BEEF-vdW (38 atoms): 464 s on 32 vCPUs (AMD EPYC).", "single points of a molecule in VASP, in r²SCAN+rVV10 (38 atoms): 563 s on 32 vCPUs (AMD EPYC).", "rev-vdW-DF2 relaxation of a molecule in VASP, with the learned potential PET-MAD-S choosing the steps (2 atoms): 160 s on 8 vCPUs (AMD EPYC).", "single points of a molecule in VASP, in rev-vdW-DF2, optB88-vdW, BEEF-vdW (2 atoms): 206 s on 8 vCPUs (AMD EPYC).", "single points of a molecule in VASP, in r²SCAN+rVV10 (2 atoms): 183 s on 8 vCPUs (AMD EPYC).", "search over packings with the learned potential PET-MAD-S and D3, 12 runs (44 to 102 atoms): 200 to 685 s each on 32 vCPUs (AMD EPYC, Intel Xeon).", "rev-vdW-DF2 relaxation in VASP, with the learned potential PET-MAD-S choosing the steps, 11 runs (94 to 102 atoms): 1,631 to 6,555 s each on 32 vCPUs (AMD EPYC, Intel Xeon).", "rev-vdW-DF2 relaxation in VASP, with the learned potential PET-MAD-S choosing the steps, 11 runs (12 to 49 atoms): 560 to 2,578 s each on 16 vCPUs (AMD EPYC, Intel Xeon).", "single points in VASP, in rev-vdW-DF2, optB88-vdW, BEEF-vdW, 3 runs (94 to 102 atoms): 2,833 to 4,247 s each on 32 vCPUs (AMD EPYC).", "single points in VASP, in rev-vdW-DF2, optB88-vdW, BEEF-vdW, 5 runs (12 to 49 atoms): 1,809 to 4,325 s each on 16 vCPUs (AMD EPYC, Intel Xeon).", "single points in VASP, in r²SCAN+rVV10, 6 runs (12 to 102 atoms): 2,845 to 7,292 s each on 32 vCPUs (AMD EPYC, Intel Xeon).", "single points in VASP, in rev-vdW-DF2, with spin, 2 runs (94 to 102 atoms): 1,127 to 1,842 s each on 32 vCPUs (AMD EPYC, Intel Xeon).", "search over packings with the learned potential PET-MAD-S and D3, 6 runs (24 to 49 atoms): 95 to 359 s each on 16 vCPUs (AMD EPYC, Intel Xeon).", "single points in VASP, in rev-vdW-DF2, with spin (49 atoms): 945 s on 16 vCPUs (Intel Xeon)."]}